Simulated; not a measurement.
{"material": "P6/mmm ZrB₂(11-20) on P4₂/nmc HfO₂(001)", "family": "metals on semiconductors and insulators", "design": {"substrate": "HfO2 P4_2/nmc", "film": "ZrB2", "fit": 1}, "method": "One abrupt interface between two stoichiometric slabs in vacuum, at 0 K, with the film strained to the substrate. Indices are on the axes of each space group's standard setting. Each crystal was relaxed beforehand in r²SCAN+rVV10 in VASP. The learned potential PET-MAD ranked its faces and endings, and with D3 chose the arrangement, and but for magnetic metals and some other magnets set the film's thinning and inner displacements and each slab's far face, which DFT holds as they are. r²SCAN+rVV10 in our DFT code (PAW, 480 eV, dipole correction) relaxed up to 6 Å on each side of the interface, and the same atoms of each slab alone, for up to three pairs of endings. The values are those of the pair with the highest work of separation less the cost of its two cuts, which is the potential's less what the bare slabs gain in DFT. Band edges are those of the unstrained bulk crystals in HSE06, plus any spin–orbit shift from r²SCAN in VASP, lined up by the atoms' potentials in each slab's middle, and followed to the interface along any field there.", "check_against_measurements": {"summary": "The barriers were compared with published measurements on 249 pairs, whatever face was measured and with a pair's two barriers related by its measured gap, and were 0.45 eV off for electrons and 0.53 for holes (root mean square), with the largest misses on wide gaps. Their differences between two substrates under one metal beat predicting none, though for electrons only narrowly without the gaps of over 5 eV, but those between two metals on one substrate didn't: they were 0.44 eV off against 0.38, though 70% of those measured at 0.2 eV or more had the right sign. The works were compared with those of 62 pairs, mostly from liquid drops on ceramics or glass and then raised by 28% (the median by which the solid metals' calculated surface energies exceed their liquids' measured surface tensions), and were 0.76 J/m² too high on average, most of all on nitrides, SiC and diamond, and their differences were worse than predicting none (1.04 against 0.54 J/m²). The dipole is unchecked. Where two metals' barriers were calculated to differ by 0.65 eV or more, the measured difference was typically a third of that, so a ranking of metals is the calculation's, and may not hold in real contacts. The 25 electron barriers that were calculated at 0.6 eV or less, with 1.5 eV or more for holes, were 0.5 eV too low on average. About a fifth of the library was added after this comparison: most of its magnets, ordered alloys and semimetals, every crystal of over 24 atoms, and those with Pr, Nd or a noble gas. Eleven electron barriers with those metals, seven of them Cr's, were then 0.77 eV off, or 0.43 without Cr on BN, which was 2.2 eV too low. Three more were stopped unfinished.", "properties": {"electron barrier": {"bar": "missed, with an error in a change of substrate of 0.63 eV, against a bar of 0.40 and 1.31 for predicting no change", "least_change_taken_as_resolved": "0.65 eV"}, "hole barrier": {"bar": "missed, with an error in a change of substrate of 0.80 eV, against a bar of 0.40 and 1.71 for predicting no change", "least_change_taken_as_resolved": "0.8 eV"}}, "failed": {"a barrier's change between two metals on one substrate": "an error of 0.44 eV, against a bar of 0.40 and 0.38 for predicting no change", "work of separation": "an error in a change of 1.04 J/m², against a bar of 0.45 and 0.54 for predicting no change"}}, "known_limit": "Against measurements of liquid metals on crystals with a gap, this method's works of separation did worse than predicting no change. They are those of ideal, clean faces, and can be many times the measured ones, above all on diamond, SiC and nitrides.", "warnings": ["Nothing tests how far the two crystals would react in time, or whether this interface could be grown. Other faces, endings or oxygen contents can give very different values."], "substrate": {"formula": "HfO2", "space_group": "P4_2/nmc", "lattice_lengths_A": [3.564, 3.564, 5.152], "face": "(001)", "cells_in_the_ending": 1, "outer_planes_before_relaxing": "O, Hf at 1.0 Å, O at 2.1 Å, O at 2.6 Å", "on_the_relaxed_bare_face": "each element's outermost atom lies at a depth of 0.0 Å for O and 0.9 Å for Hf", "hse06_gap_eV": 6.3, "r2scan_rvv10_gap_without_spin_orbit_coupling_eV": 5.16, "spin_orbit_coupling_included": true, "bare_ionisation_energy_eV": 9.05, "bare_electron_affinity_eV": 2.74}, "film": {"formula": "ZrB2", "space_group": "P6/mmm", "lattice_lengths_A": [3.165, 3.165, 3.547], "face": "(11-20)", "cells_in_the_ending": 1, "outer_planes_before_relaxing": "ZrB₂, ZrB₂ at 1.6 Å", "on_the_relaxed_bare_face": "each element's outermost atom lies at a depth of 0.0 Å for Zr and 0.2 Å for B", "note": "The lattice lengths are the unstrained crystal's, and the bare levels the strained film's.", "bare_work_function_eV": 4.01}, "fit": "2 cells of ZrB₂(11-20) on 3 of HfO₂(001), with [0001] along [100], in 38.1 Å² and 111 atoms; the film is strained by +0.5% and −2.5% in the plane and +0.0% along its normal", "values": {"electron_barrier_eV": 2.14, "hole_barrier_eV": 4.17, "work_of_separation_J_per_m2": 2.25, "shortest_distance_across_A": 2.02, "interface_dipole_eV": -0.87}, "standard_errors": {}, "definitions": {"electron_barrier_eV": "The substrate's conduction edge less the Fermi level.", "hole_barrier_eV": "The Fermi level less the substrate's valence edge.", "work_of_separation_J_per_m2": "The energy to part the interface into two relaxed slabs, with the film still strained.", "shortest_distance_across_A": "The shortest distance between an atom of the substrate and one of the film.", "interface_dipole_eV": "How far joining raises the film's levels against the substrate's, from where a common vacuum level puts them."}, "search": ["the learned potential PET-MAD, with D3's dispersion, relaxed 32 placings, and has a work of separation of 2.10 J/m² for this one", "HfO₂ ends, before relaxing and in one cell of its face, in O, Hf at 1.0 Å, O at 2.1 Å, O at 2.6 Å", "ZrB₂ ends, before relaxing and in one cell of its face, in ZrB₂, ZrB₂ at 1.6 Å"], "other_endings": [], "bonding": "shortest distance across 2.02 Å (Zr–O, the film's atom first); contacts within 1.17 times their covalent radii and 0.7 Å of both atoms' shortest: Zr–O 7.9 per nm² at 2.02–2.21 Å, B–Hf 5.2 per nm² at 2.93 Å", "structure": {"cell_A": [[3.564, 0.0, 0.0], [0.0, 10.693, 0.0], [0.0, 0.0, 44.8]], "symbols": "O Hf O O Hf O O Hf O O Hf O O Hf O O Hf O O Hf O O Hf O O Hf O O Hf O O Hf O O Hf O O Hf O O Hf O O Hf O O Hf O O Hf O O Hf O O Hf O O Hf O O Hf O Zr B B Zr B B Zr B B Zr B B Zr B B Zr B B Zr B B Zr B B Zr B B Zr B B Zr B B Zr B B Zr B B Zr B B Zr B B Zr B B", "substrate_atoms": 63, "positions_from_the_learned_potential_A": [[1.76, 0.01, 7.11], [1.76, 1.79, 8.05], [3.54, 1.79, 8.99], [1.76, 0.01, 9.72], [3.54, 0.0, 10.69], [3.56, 1.78, 11.69], [1.78, 0.0, 12.29], [1.78, 1.78, 13.3], [0.0, 1.78, 14.34], [1.78, 0.0, 14.84], [0.0, 0.0, 15.88], [0.0, 1.78, 16.92], [1.78, 0.0, 17.42], [1.78, 1.78, 18.45], [0.0, 1.79, 19.51], [1.81, 10.69, 20.05], [0.02, 0.0, 21.05], [0.2, 1.79, 22.07], [1.99, 0.0, 22.69], [1.94, 1.73, 23.72], [0.16, 1.34, 24.57], [1.76, 3.57, 7.11], [1.76, 5.35, 8.05], [3.54, 5.36, 8.99], [1.76, 3.57, 9.72], [3.54, 3.56, 10.69], [3.56, 5.35, 11.69], [1.78, 3.56, 12.29], [1.78, 5.35, 13.3], [0.0, 5.35, 14.34], [1.78, 3.56, 14.84], [0.0, 3.56, 15.88], [0.0, 5.35, 16.92], [1.78, 3.56, 17.42], [1.78, 5.35, 18.45], [3.56, 5.34, 19.49], [1.79, 3.56, 20.07], [3.56, 3.54, 21.03], [0.22, 5.35, 22.04], [2.04, 3.53, 22.82], [1.9, 5.35, 23.61], [0.14, 5.42, 24.52], [1.76, 7.14, 7.11], [1.76, 8.92, 8.05], [3.54, 8.92, 8.99], [1.76, 7.14, 9.72], [3.54, 7.13, 10.69], [3.56, 8.91, 11.69], [1.78, 7.13, 12.29], [1.78, 8.91, 13.3], [0.0, 8.91, 14.34], [1.78, 7.13, 14.84], [0.0, 7.13, 15.88], [0.0, 8.91, 16.92], [1.78, 7.13, 17.42], [1.78, 8.91, 18.45], [0.0, 8.89, 19.51], [1.79, 7.12, 20.07], [3.56, 7.15, 21.03], [0.21, 8.9, 22.06], [2.03, 7.17, 22.81], [1.92, 8.96, 23.72], [0.15, 9.38, 24.57], [0.15, 2.69, 37.69], [1.93, 4.52, 37.55], [1.93, 0.86, 37.54], [0.15, 0.02, 36.06], [1.93, 1.81, 36.07], [1.93, 3.58, 36.07], [0.15, 2.7, 34.49], [1.93, 4.48, 34.47], [1.93, 0.91, 34.47], [0.15, 0.02, 32.9], [1.93, 1.81, 32.9], [1.93, 3.58, 32.9], [0.15, 2.69, 31.33], [1.93, 4.48, 31.32], [1.93, 0.91, 31.32], [0.15, 0.02, 29.73], [1.93, 1.8, 29.75], [1.93, 3.58, 29.75], [0.15, 2.69, 28.17], [1.93, 4.48, 28.16], [1.93, 0.9, 28.12], [0.15, 5.37, 26.55], [1.93, 1.86, 26.72], [1.93, 3.54, 26.65], [0.15, 8.04, 37.69], [1.93, 9.87, 37.55], [1.93, 6.21, 37.54], [0.15, 5.37, 36.06], [1.93, 7.16, 36.07], [1.93, 8.92, 36.07], [0.15, 8.04, 34.49], [1.93, 9.82, 34.47], [1.93, 6.26, 34.47], [0.15, 5.37, 32.9], [1.93, 7.15, 32.9], [1.93, 8.93, 32.9], [0.15, 8.04, 31.33], [1.93, 9.83, 31.32], [1.93, 6.26, 31.33], [0.15, 5.37, 29.75], [1.93, 7.16, 29.76], [1.93, 8.94, 29.75], [0.15, 8.04, 28.18], [1.93, 9.84, 28.13], [1.93, 6.25, 28.17], [0.15, 0.02, 26.33], [1.93, 7.2, 26.67], [1.93, 8.87, 26.72]], "relaxed_positions_A": [[1.76, 0.01, 7.11], [1.76, 1.79, 8.05], [3.54, 1.79, 8.99], [1.76, 0.01, 9.72], [3.54, 0.0, 10.69], [3.56, 1.78, 11.69], [1.78, 0.0, 12.29], [1.78, 1.78, 13.3], [0.0, 1.78, 14.34], [1.78, 0.0, 14.84], [0.0, 0.0, 15.88], [0.0, 1.78, 16.92], [1.78, 0.0, 17.42], [1.78, 1.78, 18.45], [0.0, 1.8, 19.48], [1.8, 10.69, 20.05], [0.01, 0.01, 21.08], [0.15, 1.8, 22.05], [1.94, 0.01, 22.69], [1.94, 1.74, 23.73], [0.16, 1.34, 24.54], [1.76, 3.57, 7.11], [1.76, 5.35, 8.05], [3.54, 5.36, 8.99], [1.76, 3.57, 9.72], [3.54, 3.56, 10.69], [3.56, 5.35, 11.69], [1.78, 3.56, 12.29], [1.78, 5.35, 13.3], [0.0, 5.35, 14.34], [1.78, 3.56, 14.84], [0.0, 3.56, 15.88], [0.0, 5.35, 16.92], [1.78, 3.56, 17.42], [1.78, 5.35, 18.45], [3.56, 5.34, 19.46], [1.79, 3.56, 20.06], [3.56, 3.55, 21.04], [0.15, 5.35, 22.0], [1.97, 3.54, 22.78], [1.93, 5.36, 23.59], [0.15, 5.39, 24.47], [1.76, 7.14, 7.11], [1.76, 8.92, 8.05], [3.54, 8.92, 8.99], [1.76, 7.14, 9.72], [3.54, 7.13, 10.69], [3.56, 8.91, 11.69], [1.78, 7.13, 12.29], [1.78, 8.91, 13.3], [0.0, 8.91, 14.34], [1.78, 7.13, 14.84], [0.0, 7.13, 15.88], [0.0, 8.91, 16.92], [1.78, 7.13, 17.42], [1.78, 8.91, 18.45], [0.0, 8.89, 19.48], [1.79, 7.12, 20.06], [3.56, 7.16, 21.04], [0.15, 8.91, 22.05], [1.97, 7.18, 22.77], [1.94, 8.97, 23.73], [0.16, 9.37, 24.54], [0.16, 2.69, 37.67], [1.94, 4.52, 37.53], [1.94, 0.86, 37.53], [0.16, 0.02, 36.04], [1.94, 1.81, 36.05], [1.94, 3.57, 36.05], [0.16, 2.69, 34.47], [1.94, 4.47, 34.45], [1.94, 0.91, 34.45], [0.16, 0.02, 32.88], [1.94, 1.8, 32.88], [1.94, 3.58, 32.88], [0.16, 2.69, 31.31], [1.94, 4.47, 31.3], [1.94, 0.9, 31.29], [0.16, 0.02, 29.7], [1.94, 1.79, 29.71], [1.94, 3.58, 29.71], [0.16, 2.69, 28.12], [1.94, 4.48, 28.11], [1.94, 0.89, 28.09], [0.15, 5.36, 26.49], [1.94, 1.86, 26.66], [1.94, 3.53, 26.6], [0.16, 8.04, 37.67], [1.94, 9.86, 37.53], [1.94, 6.2, 37.53], [0.16, 5.36, 36.04], [1.94, 7.15, 36.05], [1.94, 8.92, 36.05], [0.16, 8.04, 34.47], [1.94, 9.82, 34.45], [1.94, 6.25, 34.45], [0.16, 5.36, 32.88], [1.94, 7.15, 32.88], [1.94, 8.92, 32.88], [0.16, 8.04, 31.31], [1.94, 9.82, 31.29], [1.94, 6.25, 31.3], [0.16, 5.36, 29.73], [1.94, 7.14, 29.72], [1.94, 8.93, 29.71], [0.16, 8.03, 28.13], [1.94, 9.83, 28.09], [1.94, 6.25, 28.11], [0.16, 0.01, 26.29], [1.94, 7.2, 26.61], [1.94, 8.87, 26.66]], "largest_force_eV_per_A": 0.05}, "run_times": ["structure search with the learned potential PET-MAD and D3 (111 atoms): 262 s on 16 vCPUs (AMD EPYC).", "r²SCAN+rVV10 potentials and edges of a bulk crystal in our DFT code (6 atoms): 4 s on 16 vCPUs (AMD EPYC).", "HSE06 band edges of a bulk crystal in our DFT code (6 atoms): 7 s on 16 vCPUs (AMD EPYC).", "r²SCAN+rVV10 relaxation of a slab in our DFT code, 3 runs (48 to 111 atoms): 68 to 908 s each on 16 vCPUs (Intel Xeon).", "r²SCAN+rVV10 single point of a slab in our DFT code, 3 runs (48 to 111 atoms): 18 to 283 s each on 16 vCPUs (AMD EPYC, Intel Xeon)."]}